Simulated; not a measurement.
{"film": "amorphous Ga–Zn oxide (Ga:Zn = 1:1)", "defect": "one added O", "series": "Added O atoms in amorphous Ga–Zn oxide (Ga:Zn = 1:1), from site to site", "method": "Plane-wave PAW DFT in our DFT code, at the one k-point (¼, ¼, ¼) and at the film's own fixed lattice. r²SCAN found the structures, with the middle of a smooth cutoff at 330 eV in the searches and then at 540 eV. HSE06, DD-PBE0 and HISS are single points at those structures, at 510 eV. DD-PBE0 has 1/ε∞ = 0.306 of exact exchange, by the film's calculated ε∞, and HISS is a double range-separated hybrid. An even number of electrons was relaxed without spin, and then tested for a lower magnetic state in r²SCAN, but in the hybrids only at a peroxide's saddles with a narrow gap. \"HSE06, relaxed\" is no single point, but has each structure converged again in HSE06. At each charge DFT relaxed starting structures about the site. Where a first round of those gave a form of the wanted sort, with an even number of electrons, a learned potential proposed more. The lowest form of that sort was taken, which needn't be the lowest in the cell. Where hops were searched, it then settled, step by step, into any lower minimum that it reaches with its charge kept, either over less than 0.2 eV or, if that minimum is no hop away, by a way no higher than its lowest hop. The film wasn't annealed about it. At −2 the added O is an oxide ion like the rest, and is taken to be the one that is left over when all O are matched to the perfect film's sites by the least movement. At 0 two O are bonded, as a peroxide. The first starts lay within about 3.5 Å of the chosen O, and were followed wherever they relaxed to. The charge −1, which has one hole within 4.2 Å of the added O, was searched from their forms. A single hole counts as trapped if two atoms have at least 0.45 of its spin in r²SCAN, by Hirshfeld's moments. r²SCAN tends to spread a hole, and to distort the film too little about it. It may find none where a hybrid would, and the hybrids' single points may bind one too weakly. That, or a missed form, would make the correlation energy U too low. So a hole was also relaxed in HSE06 directly, with the metals pushed back from one O near the defect, and the spin set there. It began from r²SCAN's lowest minimum, or from the form with no hole, and r²SCAN's starts may include its result. In \"HSE06, relaxed\", levels and comparisons between sites take the lower of the two forms, unless that hole went over 4.2 Å away. Where it's over 0.1 eV the lower, those comparisons leave out the other methods' values that involve this charge, as a film's means always do. They leave out those values in every method where HSE06's hole didn't stay at the defect, and r²SCAN's lies over 0.2 eV above one that spread or went elsewhere. A hop moves the defect by over 1.5 Å, or changes which anions are bonded to each other. It keeps its charge all the way, and in r²SCAN has a barrier back of at least 0.15 eV. Ways on which the charge leaves for a band weren't aimed at, and don't count. An oxide ion often moves by pushing on the next, so any O within 3 Å of it may make that move. But where the spare's own place moves no more than 1.5 Å, it's called a rearrangement, and isn't ranked among the ion's hops. A peroxide's paths were searched without spin, so a lower one on which its two holes part would be missed. A hop's barrier is r²SCAN's highest saddle over the start, with no zero-point energy or correction for images. Where it has several, those within 0.1 eV of that one were tested too, and some lower ones, as where its prefactor is large. So was every saddle at which a peroxide's bond is over 1.6 Å long, or shared with a third O, as the hybrids raise those. Its rate adds the waiting time over any of them that lengthens the wait by a quarter or more in some method. An untested one may still be the slowest. A rate is along that one way, and counts no time in any minimum but the start. A hop's end may fall further. A single hop may be undone, so these aren't the activation energies of diffusion. Climbing-image nudged elastic bands (NEBs) ran towards the likeliest neighbouring minima. A saddle was sought at each hump, and any that converged was relaxed down both sides, until saddles, or NEBs with no hump, joined the two ends, or a few rounds had run. The lowest hops found are given, with each sort of end in turn. Rates are from harmonic transition-state theory with quantum modes and no thermal expansion, times Skodje and Truhlar's tunnelling factor for a parabolic barrier. A prefactor is one saddle's rate divided by exp(−barrier/kT), so it includes the zero-point energy, which the barrier leaves out. Every method's rate has r²SCAN's prefactor, in which any other mode within 15 cm⁻¹ of zero counts as 15. The modes are the whole cell's, at the lower cutoff. Structures and charges are r²SCAN's. A way that was still unjoined after a few rounds of NEBs was dropped, unless those put it under every joined hop, in which case more were run. In, Ga and Zn count as bonded to O, F or N within 2.65, 2.35 and 2.5 Å, and to Cl within 0.35 more. Two anions are bonded within 2.1 Å, or 2.3 with Cl. A metal's count of O leaves out an added O₂. Its bond to O is broken or made if it passes that length by 0.15 Å on both sides.", "film's_making": "The film is modelled by 8 cubic, periodic and stoichiometric cells of 162 atoms, with no surface and no hydrogen of their own. A learned potential cooled each from a melt, at 10 K/ps from 1,900 to 700 K, at no pressure. r²SCAN relaxed the cells to zero pressure, though a cube keeps a shear stress of about 1 GPa, and aged them: it put a vacancy (neutral, and +2) or a proton at each O, or a hydride beside each metal atom, relaxed, undid that and relaxed again, and kept any form that was over 0.04 eV lower with no O–O or metal–metal bond. A wider search can still find lower ones. A sputtered or ALD film isn't made so, and its structure may differ.", "known_errors": "At 14 sites of seven such defects in two compositions, r²SCAN's search was repeated with about twice the starts and paths. Two, of F and Cl in an O's place, found lower starts and hadn't ended. Of the others' 14 lowest barriers, eight stayed within 0.05 eV, and six fell, by 3 to 23%, so a lower hop is often missed. Converged again in cells four times as large, in r²SCAN at the lower cutoff, 13 barriers moved by 0.06 eV (root mean square; 4% of their mean), and one of them by about 20%. Another, which moves 26 atoms, didn't converge there. At the same structures, 94 r²SCAN barriers, none of them O₂'s, differed in VASP by 0.05 eV (root mean square; 4% of their mean), and the oxide ion's by 9%. Against the RPA at the same structures, 131 barriers of F, Cl, N₂ and the oxide ion differed by 8% in r²SCAN, 4% in HSE06, 5% in DD-PBE0 and 14% in HISS (root mean squares, over their mean of 1.3 eV). But 31 of a peroxide were on average 5% under the RPA's in r²SCAN, and 28% over it in HSE06, 33% in DD-PBE0 and 55% in HISS. These defects' prefactors weren't tested, and nor was the harmonic approximation.", "lab_check": "We know of no measured barrier or rate that is surely this defect's, so these values are unchecked.", "cell": {"atoms": "Ga36 Zn36 O90", "side_Å": 12.71, "film's_density_g/cm³": 5.17}, "site": "cell 3, site 78, an O that was chosen at random, apart from its cell's others", "charges": [{"charge": "−2", "start": {"it_is": "an oxide ion", "its_anions": [{"atom": "O", "its_metals_(and_how_many_O_each_has)": "Ga at 1.97 Å (4 O), Zn at 2.01 Å (4 O), Zn at 2.06 Å (4 O), Zn at 2.14 Å (5 O)", "Bader_charge_e": -1.33}]}, "other_charges'_lowest_forms,_with_electrons_at_the_conduction_edge": {"0": {"away_Å": 5.6, "over_this_start,_with_that_move_but_no_barrier_eV": {"r²SCAN": 2.58, "HSE06": 3.04, "DD-PBE0": 4.1, "HISS": 3.78, "HSE06, relaxed": 3.06}}, "−1": {"away_Å": 0.1, "over_this_start,_with_that_move_but_no_barrier_eV": {"HSE06, relaxed": 1.93}}}, "search": "22 relaxations at neighbouring places, 17 NEBs and 20 saddles, some of which may be the same", "hops": [{"hop": "the spare oxide ion moves on", "the_spare's_place_moves,_whichever_O_takes_it,_by_Å": 4.2, "saddles_on_the_way": 2, "film's_change": {"furthest_move": "O by 1.65 Å", "move_over_0.5_Å": "3 O, 2 Zn and 1 Ga", "bonds_broken": "3 Ga–O and 6 Zn–O", "bonds_made": "2 Ga–O and 3 Zn–O"}, "saddle": {"its_unstable_mode_moves_most": "Zn", "moving_O's_metals": "Ga at 1.80 Å (4 O), Zn at 1.97 Å (4 O)", "atoms_within_3.5_Å_of_the_moving_O_xyz": "O 0.00 0.00 0.00; Ga 0.20 1.72 0.51; Zn 1.73 -0.83 0.41; Zn -1.72 -0.29 1.81; Zn 0.06 0.91 -2.39; Ga 0.10 -2.32 -1.57; O 1.96 1.79 1.01; O 0.95 -0.92 -2.54; O 1.11 -2.66 -0.11; O -0.08 2.59 -1.28; O -0.65 1.04 2.65; O -3.03 -0.53 0.53; O -1.72 -2.10 -1.65; O 2.08 -1.00 2.41; O -0.85 3.16 0.99; O -1.27 -2.10 2.44", "imaginary_wavenumber_cm⁻¹": 100}, "end": {"it_is": "an oxide ion", "its_anions": [{"atom": "O", "its_metals_(and_how_many_O_each_has)": "Zn at 1.88 Å (5 O), Zn at 1.92 Å (3 O), Zn at 1.93 Å (5 O)", "Bader_charge_e": -1.27}]}, "end_over_the_start_eV": {"r²SCAN": 0.74, "HSE06": 0.69, "DD-PBE0": 0.65, "HISS": 0.54, "HSE06, relaxed": 0.69}, "barrier_eV": {"r²SCAN": 1.01, "HSE06": 0.94, "DD-PBE0": 0.93, "HISS": 0.88, "HSE06, relaxed": 0.95}, "barrier's_range_across_methods": {"eV": 0.13, "percent_of_their_mean": 13}, "zero-point_change_eV": 0.04, "other_saddles_that_slow_it": [{"over_r²SCAN's_highest_eV": {"r²SCAN": -0.08, "HSE06": -0.07, "DD-PBE0": -0.06, "HISS": -0.06}, "imaginary_wavenumber_cm⁻¹": 65, "zero-point_change_eV": 0.04, "prefactor_THz": {"100 °C": 6.0, "250 °C": 8.2, "400 °C": 9.3}}], "rates": {"100 °C": {"prefactor_THz": 20.0, "log10_of_the_rate_per_second": {"r²SCAN": -0.4, "HSE06": 0.5, "DD-PBE0": 0.6, "HISS": 1.2, "HSE06, relaxed": 0.4}, "range_in_decades": 1.6}, "250 °C": {"prefactor_THz": 27.0, "log10_of_the_rate_per_second": {"r²SCAN": 3.5, "HSE06": 4.1, "DD-PBE0": 4.2, "HISS": 4.7, "HSE06, relaxed": 4.1}, "range_in_decades": 1.1}, "400 °C": {"prefactor_THz": 31.0, "log10_of_the_rate_per_second": {"r²SCAN": 5.7, "HSE06": 6.1, "DD-PBE0": 6.2, "HISS": 6.6, "HSE06, relaxed": 6.1}, "range_in_decades": 0.9}}, "notes": ["Its rates count the other saddle given too, while the barrier and the prefactor beside them are those of r²SCAN's highest alone. A height over it is from single points at both saddles, as the search left them, with spin tested only at a narrow gap. Relaxed HSE06 takes HSE06's."]}, {"hop": "the spare oxide ion moves on", "the_spare's_place_moves,_whichever_O_takes_it,_by_Å": 9.06, "saddles_on_the_way": 3, "film's_change": {"furthest_move": "O by 2.62 Å", "move_over_0.5_Å": "9 O, 5 Zn and 3 Ga", "bonds_broken": "3 Ga–O and 10 Zn–O", "bonds_made": "4 Ga–O and 4 Zn–O"}, "saddle": {"its_unstable_mode_moves_most": "O", "moving_O's_metals": "Zn at 1.82 Å (3 O), Zn at 1.94 Å (5 O), Zn at 1.95 Å (4 O)", "atoms_within_3.5_Å_of_the_moving_O_xyz": "O 0.00 0.00 0.00; Zn 0.81 1.59 0.37; Zn 0.83 -1.65 -0.60; Zn -1.92 0.06 0.34; Zn -1.14 -0.27 -2.39; O -2.27 1.10 -1.19; O 0.63 -2.43 1.24; Ga -0.84 -1.74 2.08; O -0.54 -2.08 -1.90; O -1.75 0.06 2.34; O -2.28 -1.87 0.91; O 2.55 -0.92 -1.58; O -0.06 3.14 -0.36; O 2.66 1.76 0.26; Ga -1.49 2.74 -1.50", "imaginary_wavenumber_cm⁻¹": 110}, "end": {"it_is": "an oxide ion", "its_anions": [{"atom": "O", "its_metals_(and_how_many_O_each_has)": "Ga at 1.82 Å (4 O), Zn at 1.89 Å (4 O), Ga at 1.93 Å (5 O)", "Bader_charge_e": -1.28}]}, "end_over_the_start_eV": {"r²SCAN": 1.02, "HSE06": 1.12, "DD-PBE0": 1.17, "HISS": 1.17, "HSE06, relaxed": 1.13}, "barrier_eV": {"r²SCAN": 1.5, "HSE06": 1.61, "DD-PBE0": 1.65, "HISS": 1.65, "HSE06, relaxed": 1.61}, "barrier's_range_across_methods": {"eV": 0.15, "percent_of_their_mean": 9}, "zero-point_change_eV": 0.0, "rates": {"100 °C": {"prefactor_THz": 14.0, "log10_of_the_rate_per_second": {"r²SCAN": -7.1, "HSE06": -8.6, "DD-PBE0": -9.1, "HISS": -9.2, "HSE06, relaxed": -8.6}, "range_in_decades": 2.0}, "250 °C": {"prefactor_THz": 16.0, "log10_of_the_rate_per_second": {"r²SCAN": -1.3, "HSE06": -2.3, "DD-PBE0": -2.7, "HISS": -2.7, "HSE06, relaxed": -2.3}, "range_in_decades": 1.5}, "400 °C": {"prefactor_THz": 17.0, "log10_of_the_rate_per_second": {"r²SCAN": 2.0, "HSE06": 1.2, "DD-PBE0": 0.9, "HISS": 0.8, "HSE06, relaxed": 1.2}, "range_in_decades": 1.1}}, "notes": ["Much of the cell rearranges on the way, so its barrier and prefactor may depend strongly on the cell's size."]}], "barriers_of_the_other_hops_that_were_found,_in_r²SCAN_at_the_lower_cutoff_eV": [1.52, 2.0, 2.12, 2.38]}, {"charge": "0", "start": {"it_is": "a peroxide ion", "bonds": ["O–O at 1.484 Å"], "its_anions": [{"atom": "O", "its_metals_(and_how_many_O_each_has)": "Ga at 1.87 Å (4 O), Zn at 2.13 Å (4 O)", "Bader_charge_e": -0.71}, {"atom": "O", "its_metals_(and_how_many_O_each_has)": "Zn at 1.99 Å (4 O), Ga at 2.09 Å (5 O), Zn at 2.32 Å (5 O)", "Bader_charge_e": -0.72}]}, "other_charges'_lowest_forms,_with_electrons_at_the_conduction_edge": {"−1": {"away_Å": 5.6, "over_this_start,_with_that_move_but_no_barrier_eV": {"HSE06, relaxed": -1.13}}, "−2": {"away_Å": 5.6, "over_this_start,_with_that_move_but_no_barrier_eV": {"r²SCAN": -2.58, "HSE06": -3.04, "DD-PBE0": -4.1, "HISS": -3.78, "HSE06, relaxed": -3.06}}}, "search": "36 relaxations at neighbouring places, 14 NEBs and 17 saddles, some of which may be the same", "hops": [{"hop": "the O–O bond passes to another pair of O", "saddles_on_the_way": 1, "film's_change": {"furthest_move": "O by 1.04 Å", "move_over_0.5_Å": "1 O and 1 Zn", "bonds_broken": "3 Zn–O", "bonds_made": "1 Ga–O"}, "saddle": {"its_unstable_mode_moves_most": "O", "bonds": ["O–O at 1.857 Å", "O–O at 2.081 Å"], "its_anions": [{"atom": "O", "its_metals_(and_how_many_O_each_has)": "Ga at 1.89 Å (4 O), Zn at 1.99 Å (4 O), Zn at 2.23 Å (4 O)", "Bader_charge_e": -0.98}, {"atom": "O", "its_metals_(and_how_many_O_each_has)": "Ga at 1.89 Å (4 O), Zn at 2.07 Å (4 O)", "Bader_charge_e": -0.71}, {"atom": "O", "its_metals_(and_how_many_O_each_has)": "Zn at 1.95 Å (4 O), Ga at 2.02 Å (5 O), Zn at 2.02 Å (5 O)", "Bader_charge_e": -1.1}], "moving_O's_metals": "Ga at 1.89 Å (4 O), Zn at 2.07 Å (4 O)", "atoms_within_3.5_Å_of_the_moving_O_xyz": "O 0.00 0.00 0.00; O -1.54 0.37 -0.97; Ga -0.18 -1.08 1.54; Zn 0.11 -0.81 -1.90; O 1.95 -0.08 0.74; Ga -1.38 2.16 -0.40; Zn 2.06 1.69 -0.08; O 0.36 2.63 -0.86; O 1.35 0.46 -2.48; O -0.15 -2.80 0.90; O -1.93 -0.89 2.22; O -1.98 2.22 1.29; O 0.82 -0.86 3.03; Ga 1.86 0.74 2.59; O -0.42 -2.52 -2.29; Ga 0.62 2.08 -2.72", "imaginary_wavenumber_cm⁻¹": 256}, "end": {"it_is": "a peroxide ion", "bonds": ["O–O at 1.485 Å"], "its_anions": [{"atom": "O", "its_metals_(and_how_many_O_each_has)": "Ga at 1.91 Å (4 O), Zn at 2.01 Å (4 O)", "Bader_charge_e": -0.75}, {"atom": "O", "its_metals_(and_how_many_O_each_has)": "Ga at 1.95 Å (5 O), Zn at 2.07 Å (3 O)", "Bader_charge_e": -0.69}]}, "end_over_the_start_eV": {"r²SCAN": 0.53, "HSE06": 0.57, "DD-PBE0": 0.6, "HISS": 0.6, "HSE06, relaxed": 0.56}, "barrier_eV": {"r²SCAN": 0.91, "HSE06": 1.35, "DD-PBE0": 1.5, "HISS": 1.7, "HSE06, relaxed": 1.35}, "barrier's_range_across_methods": {"eV": 0.79, "percent_of_their_mean": 58}, "zero-point_change_eV": -0.05, "rates": {"100 °C": {"prefactor_THz": 48.0, "log10_of_the_rate_per_second": {"r²SCAN": 1.4, "HSE06": -4.5, "DD-PBE0": -6.5, "HISS": -9.3, "HSE06, relaxed": -4.6}, "range_in_decades": 10.7}, "250 °C": {"prefactor_THz": 39.0, "log10_of_the_rate_per_second": {"r²SCAN": 4.8, "HSE06": 0.6, "DD-PBE0": -0.8, "HISS": -2.8, "HSE06, relaxed": 0.6}, "range_in_decades": 7.7}, "400 °C": {"prefactor_THz": 35.0, "log10_of_the_rate_per_second": {"r²SCAN": 6.7, "HSE06": 3.4, "DD-PBE0": 2.4, "HISS": 0.8, "HSE06, relaxed": 3.4}, "range_in_decades": 6.0}}}], "barriers_of_the_other_hops_that_were_found,_in_r²SCAN_at_the_lower_cutoff_eV": [1.17, 1.42, 1.42], "notes": ["In r²SCAN, HSE06, DD-PBE0, HISS and relaxed HSE06, another charge's lowest form lies under the top of every hop that was found, so it may sooner change its charge in a film that has free electrons. Doing so in place may take more."]}], "note_on_the_runs": "A run of rough relaxations has up to four, with the time of all and the steps of the longest.", "run_times": ["rough r²SCAN relaxations of a search, in our DFT code, 15 runs (163 atoms): 323 to 1,014 s each on 4 vCPUs (AMD EPYC).", "rough r²SCAN bands, with their saddles and descents, in our DFT code, 31 runs (163 atoms): 303 to 3,869 s each on 4 vCPUs (AMD EPYC, AMD EPYC 9755, Intel Xeon).", "r²SCAN saddle search and single point, in our DFT code, 3 runs (163 atoms): 200 to 293 s each on 8 vCPUs (AMD EPYC, AMD EPYC 9755).", "single points in HSE06, DD-PBE0, HISS, with the search for lower states, in our DFT code, 6 runs (163 atoms): 36 to 53 s each on one H100.", "HSE06 saddle search and single point, in our DFT code, 3 runs (163 atoms): 25 to 29 s each on one H100.", "r²SCAN relaxation and single point, in our DFT code, 3 runs (163 atoms): 170 to 259 s each on 8 vCPUs (AMD EPYC, Intel Xeon).", "HSE06 relaxation and single point, in our DFT code, 3 runs (163 atoms): 20 to 21 s each on one H100.", "the whole cell's rough r²SCAN force constants, by finite differences, in our DFT code, 6 runs (163 atoms): 145 to 184 s each on one H100.", "single points in r²SCAN, HSE06, DD-PBE0, HISS, with the search for lower states, in our DFT code, 2 runs (163 atoms): 38 to 58 s each on one H100."]}